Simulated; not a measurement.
{"reaction": "Mo(CH2CHCH2)Cp(CO)2 + Zn(C2H5)2 → Mo(C2H5)Cp(CO)2 + Zn(CH2CHCH2)(C2H5)", "what": "Exchange of ligands in the gas: CH2CHCH2 on Mo changes places with C2H5 on the Zn of Zn(C2H5)2.", "abbreviations": {"Cp": "cyclopentadienyl, C5H5", "CH2CHCH2": "allyl"}, "about": "One reaction of two uncharged molecules in the gas. The first is a precursor for atomic layer or chemical vapour deposition, a fragment of one or the product of its earlier exchanges, and the other a co-reactant, etchant, by-product or radical that it may meet. Such reactions run where doses overlap, and are only analogues of those on a surface. The reaction was listed by rule, so the same pair may react faster in another way, and its molecules may never have been made. Each is taken as a monomer, though some, such as BH3 and many of Al's, dimerise. Formulas show which atoms are joined, and no multiple bonds.", "method": {"program": "PySCF 2.15.1, in Gaussian basis sets with density fitting. Elements beyond Kr have scalar-relativistic core potentials, and lighter ones no relativity.", "search": "The learned potential OrbMol-v2 searched each molecule's shapes, conformers and spins. It sought the path from random guesses with the bonds half made, and by drawing the free molecules together, and followed each saddle down on both sides. Isomers of one complex are taken to interconvert freely.", "structures": "The lowest few forms of each molecule and the lowest path's saddles were relaxed in ωB97X-D3(BJ), in def2-TZVP with def2-SVP on C and H. So were that path's intermediates, and the reactants' complex and the deepest one where the potential binds them by over 34 kJ/mol, in one whole spin. That functional also gave the harmonic vibrations (by finite differences), the dipoles, the Mayer bond orders and the Hirshfeld charges, whose free atoms are spherical, spin-restricted Hartree–Fock ones.", "energies": "Single points on those structures in def2-TZVPD, with no counterpoise correction. ωB97M-V is the main method, and each molecule has the spin that is lowest in it. Open shells are unrestricted, and so is a singlet saddle, pair's complex or molecule with a partly filled d shell, where ωB97X-D3(BJ) finds that lower. Those states were tested for stability only in that functional, from which the others start. The d⁰ molecules of Cr, Ru and Os were tested too, unless a doubt says otherwise, but are taken as open shells only where all four functionals prefer that by 8 kJ/mol or more, since exact exchange favours it. Other singlet molecules are restricted and untested. r²SCAN has no exact exchange, and usually puts barriers too low. Spin–orbit coupling is left out, but for the levels of free O, OH and halogen atoms, which are from separate first-order PBE0 runs in our DFT code.", "thermal_terms": "Ideal gases at 1 bar, of rigid rotors with unscaled harmonic vibrations, each in one conformer. The entropy of modes under about 100 cm⁻¹ is damped by Grimme's formula. All the methods share these terms.", "rates": "Transition-state theory from the free reactants over each saddle, with Eckart's tunnelling. That is in series with their meeting, as hard spheres 5 Å across, and with the products' parting, by detailed balance with such a meeting (or for a single product, with its falling apart at kT/h). They're forward rates, in the limit of high pressure, with any complex in a steady state. An error of 10 kJ/mol changes one eightfold at 300 °C. The shared entropies' error can be tenfold too, and isn't in the spread."}, "known_errors": ["Against measurements on small molecules, ωB97M-V missed three of our five marks. Its reaction enthalpies are off by 7 kJ/mol on average (8%) in 27 cases with no transition metal, which passed, and by 20 (24%) in 14 with one, which missed. Its 16 rates of abstraction are off threefold on average, which passed. Its 12 other rates are off twentyfold, and their changes between like cases by 106%, which missed. The worst are its only two of transition metals: Ti(NMe2)4 with NH3 is ten million times too slow, for no known reason, and Fe(CO)4 with H2, which changes spin, 20,000 times too fast. Its 20 activation energies are off by 7 kJ/mol (42%), which missed. In that order CCSD(T), which lacks that Ti case, is off by 6%, 16%, elevenfold, eightfold and 21%. Four more cases have no calculated rate. Nearly all the rates are of silanes and germanes, and none is of Mo, W, Ru, Rh or Ir, nor of an exchange between centres, a silylation, an addition to an oxo or a transfer of O.", "In 47 random cases with a rate, most of them small, a separate search from other random starts gave one over ten times higher in 1 (2%), by 300,000 times, and over ten times lower in 2.", "DFT refines only the potential's lowest saddle for a stage, unless that fails. "], "molecules": {"Mo(CH2CHCH2)Cp(CO)2": {"spin": "singlet", "reacting_bonds": ["Mo–C 2.20 Å, order 0.59; summed over that group's 3 donor atoms, 1.98"], "charges_e": ["Mo +0.38"], "dipole_D": 3.95, "symmetry_number": 1}, "Zn(C2H5)2": {"spin": "singlet", "reacting_bonds": ["Zn–C 1.96 Å, order 0.97"], "charges_e": ["Zn +0.48"], "dipole_D": 0.13, "symmetry_number": 2}, "Mo(C2H5)Cp(CO)2": {"spin": "singlet", "reacting_bonds": ["Mo–C 2.18 Å, order 0.90"], "charges_e": ["Mo +0.36"], "dipole_D": 3.97, "symmetry_number": 1}, "Zn(CH2CHCH2)(C2H5)": {"spin": "singlet", "reacting_bonds": ["Zn–C 1.96 Å, order 0.91; summed over that group's 3 donor atoms, 1.02"], "charges_e": ["Zn +0.49"], "dipole_D": 0.84, "symmetry_number": 1}}, "reaction_enthalpy_at_298_K_kJ_mol": {"ωB97M-V": 97.1, "PW6B95-D3(BJ)": 96.8, "PBE0-D3(BJ)": 99.4, "r²SCAN-D4": 98.0, "range": "2.6 kJ/mol, 3% of their mean size", "signs": "agree"}, "of_which_zero_point_kJ_mol": -5.2, "reaction_entropy_at_298_K_J_mol_K": 21.3, "ωB97M-V_reaction_free_energy_at_1_bar_kJ_mol": {"100 °C": 89.3, "200 °C": 87.3, "300 °C": 85.3, "400 °C": 83.4}, "paths": [{"whole_spin": "singlet", "tries": 204, "path": "The lowest found. A lower one may exist.", "stages": [{"saddle_between": "the reactants' complex and an intermediate with both the old and the new bonds, by descents in DFT", "imaginary_mode_cm-1": "104i", "enthalpy_over_the_free_reactants_at_298_K_kJ_mol": {"ωB97M-V": 116.0, "PW6B95-D3(BJ)": 110.7, "PBE0-D3(BJ)": 119.2, "r²SCAN-D4": 108.6, "range": "10.6 kJ/mol, 9% of their mean size", "signs": "agree"}, "of_which_zero_point_kJ_mol": -0.9, "entropy_at_298_K_J_mol_K": -191.2, "parting": ["Mo–C 2.22 Å, order 0.85; summed over that group's 3 donor atoms, 1.02", "Zn–C 1.98 Å, order 0.97"], "forming": ["Mo–C 3.42 Å, order 0.04", "Zn–C 2.69 Å, order 0.17; summed over that group's 3 donor atoms, 0.25"], "charge_on_the_first_reactants_atoms_e": 0.11, "structure_Å": "Mo 0.00 0.00 0.00; C 1.54 2.10 -2.61; H 1.85 1.34 -3.34; H 1.22 3.07 -3.01; C 1.64 1.88 -1.29; H 1.36 2.71 -0.61; C 2.03 0.61 -0.66; H 2.65 0.77 0.23; H 2.57 -0.04 -1.36; C -0.57 1.39 1.88; H -0.73 2.47 1.82; C 0.66 0.76 2.15; H 1.61 1.26 2.34; C 0.46 -0.66 2.11; H 1.20 -1.42 2.32; C -0.93 -0.89 1.84; H -1.43 -1.86 1.82; C -1.56 0.39 1.68; H -2.61 0.57 1.48; C -1.46 -0.75 -1.10; O -2.32 -1.28 -1.65; C 0.78 -1.63 -0.69; O 1.26 -2.63 -1.02; Zn -1.03 1.36 -2.85; C -1.78 2.53 -1.45; H -1.61 3.56 -1.82; H -1.18 2.48 -0.52; C -3.26 2.32 -1.13; H -3.89 2.47 -2.02; H -3.46 1.30 -0.77; H -3.64 3.01 -0.35; C -0.67 0.31 -4.48; H -0.15 0.98 -5.19; H -1.63 0.06 -4.96; C 0.15 -0.97 -4.26; H 1.12 -0.77 -3.76; H 0.39 -1.48 -5.22; H -0.38 -1.70 -3.64"}, {"saddle_between": "an intermediate with both the old and the new bonds and the products' complex, by descents on the potential, whose saddle is like this one", "imaginary_mode_cm-1": "119i", "enthalpy_over_the_free_reactants_at_298_K_kJ_mol": {"ωB97M-V": 107.8, "PW6B95-D3(BJ)": 104.5, "PBE0-D3(BJ)": 112.7, "r²SCAN-D4": 107.4, "range": "8.2 kJ/mol, 8% of their mean size", "signs": "agree"}, "of_which_zero_point_kJ_mol": 1.4, "entropy_at_298_K_J_mol_K": -205.2, "parting": ["Mo–C 2.50 Å, order 0.53; summed over that group's 3 donor atoms, 0.73", "Zn–C 2.44 Å, order 0.22"], "forming": ["Mo–C 2.36 Å, order 0.72", "Zn–C 2.03 Å, order 0.78; summed over that group's 3 donor atoms, 0.90"], "charge_on_the_first_reactants_atoms_e": 0.02, "structure_Å": "Mo 0.00 0.00 0.00; C -0.20 -0.28 -2.48; H 0.85 -0.24 -2.80; H -0.69 -1.25 -2.57; C -0.98 0.84 -2.65; H -2.06 0.69 -2.51; C -0.56 2.18 -2.97; H -1.32 2.78 -3.48; H 0.43 2.26 -3.44; C 1.16 0.72 1.87; H 0.71 0.73 2.86; C 1.83 -0.38 1.25; H 2.01 -1.35 1.70; C 2.28 0.06 -0.04; H 2.86 -0.53 -0.75; C 1.91 1.43 -0.19; H 2.16 2.07 -1.04; C 1.23 1.83 0.99; H 0.85 2.83 1.20; C 0.15 -1.91 -0.47; O 0.26 -3.03 -0.70; C -1.27 -0.92 1.15; O -1.96 -1.47 1.89; Zn -0.44 2.92 -1.08; C -0.08 4.62 -0.14; H 1.01 4.78 -0.07; H -0.45 4.58 0.90; C -0.72 5.82 -0.85; H -0.36 5.92 -1.89; H -1.82 5.73 -0.91; H -0.51 6.78 -0.35; C -1.90 1.39 0.14; H -2.17 2.19 -0.59; H -2.71 0.68 -0.11; C -2.16 1.97 1.54; H -1.40 2.71 1.83; H -3.14 2.47 1.60; H -2.16 1.18 2.31"}], "lowest_complexes_found": [{"what": "a partly reacted form", "enthalpy_over_the_free_reactants_at_298_K_kJ_mol": {"ωB97M-V": 21.8, "PW6B95-D3(BJ)": 18.7, "PBE0-D3(BJ)": 25.7, "r²SCAN-D4": 20.1, "range": "7.0 kJ/mol, 32% of their mean size", "signs": "agree"}, "entropy_at_298_K_J_mol_K": -193.7, "parting": ["Mo–C 2.29 Å, order 0.84; summed over that group's 3 donor atoms, 0.92", "Zn–C 2.28 Å, order 0.37"], "forming": ["Mo–C 2.32 Å, order 0.70", "Zn–C 2.47 Å, order 0.20; summed over that group's 3 donor atoms, 0.54"], "other_bonds_between_the_two": ["Mo–Zn 2.62 Å, order 0.38"], "charge_on_the_first_reactants_atoms_e": 0.03}]}], "rates": {"°C": [100, 200, 300, 400], "log10_rate_constant_cm3_per_molecule_and_s": {"ωB97M-V": [-32.9, -29.4, -27.1, -25.5], "PW6B95-D3(BJ)": [-32.2, -28.9, -26.7, -25.1], "PBE0-D3(BJ)": [-33.4, -29.8, -27.4, -25.8], "r²SCAN-D4": [-32.3, -29.0, -26.8, -25.2], "range": [1.2, 0.9, 0.7, 0.7]}, "ωB97M-V_log10_chance_per_collision": [-23.3, -19.8, -17.6, -16.0], "ωB97M-V_limited_at_300_°C_by": "a saddle", "ωB97M-V_tunnelling_factor_at_the_highest_saddle": [1.0, 1.0, 1.0, 1.0]}, "run_times": ["search over shapes, conformers and spins, with the learned potential OrbMol-v2, 4 runs (15 to 23 atoms): 30 to 343 s each on 4 vCPUs (AMD EPYC, Intel Xeon).", "ωB97X-D3(BJ) relaxations and vibrations, and single points in four functionals, in PySCF, 4 runs (15 to 23 atoms): 303 to 4,217 s each on 8 vCPUs (AMD EPYC, Intel Xeon).", "search for a reaction's path, with the learned potential OrbMol-v2, 2 runs (38 atoms): 2,869 to 3,179 s each on 16 vCPUs (AMD EPYC).", "ωB97X-D3(BJ) saddle search and vibrations, and single points in four functionals, in PySCF, 2 runs (38 atoms): 7,513 to 19,575 s each on 32 vCPUs (AMD EPYC).", "ωB97X-D3(BJ) relaxation of a complex, its vibrations, and single points in four functionals, in PySCF (38 atoms): 8,549 s on 32 vCPUs (AMD EPYC)."]}